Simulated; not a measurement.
{"series": "Adsorption of EtSH on fluorinated crystalline oxides, beyond DFT", "what_changes": "the oxide", "about": "These values are gathered from the members' own records, and the series may have further members that aren't given here. A pair of members is compared in the methods that have both. The methods disagree on it if two put it in opposite orders, each by more than any stated margin, and it's otherwise too close to tell if one is within that margin. Signs are counted likewise. A percentage is null where the mean size is within the margin. Agreement between methods doesn't show that they're right.", "quantities": [{"quantity": "adsorption energy, in eV", "methods_and_checks": ["Plane-wave PAW DFT, with one adsorbate in a periodic slab's cell. A learned potential proposed the poses, r²SCAN+rVV10 relaxed the best, and the other functionals took its lowest structure, which they relaxed again on metals and left as it was elsewhere, so another form may be lower in them. Each value is for the lowest structure found in which the adsorbate stays whole, counted from the clean slab and the free adsorbate, and is negative for binding. A member that reacted in every start, or in effect in its lowest structure, is missing. Reactions weren't searched for and no barrier was calculated, so a member with no remark on a lower product may be only metastable too. Members can also differ in their cell, as each one's coverage shows, and unlike surfaces in their slab's thickness and in how fully they're ended. The methods beyond DFT are single points on r²SCAN+rVV10's structures. The RPA takes the whole slab and PBEsol's orbitals, and rSE adds renormalised single excitations. A CCSD(T)-corrected value is RPA+rSE's on the slab, or failing that r²SCAN+rVV10's, plus CCSD(T)'s difference from it on a capped cluster."], "members": [{"member": "fluorinated α-Al₂O₃(0001), with 15.3 bridging F per nm²", "note": "0.7 per nm²; no bond to the surface; in r²SCAN+rVV10 its class is unchecked against measurements; in RPA+rSE its class is unchecked against measurements", "RPA+rSE": -0.24, "RPA": -0.18, "r²SCAN+rVV10": -0.28, "rev-vdW-DF2": -0.25, "RPBE-D3": -0.3, "HSE06-D3": -0.35, "ωB97M-V": -0.3}, {"member": "α-cristobalite SiO₂(101) with 4.9 F per nm²", "note": "0.6 per nm²; no bond to the surface; in r²SCAN+rVV10 its class is unchecked against measurements; in CCSD(T) its class is unchecked against measurements", "CCSD(T)-corrected": -0.31, "RPA+rSE": -0.34, "RPA": -0.25, "r²SCAN+rVV10": -0.38, "rev-vdW-DF2": -0.32, "RPBE-D3": -0.33, "HSE06-D3": -0.4, "ωB97M-V": -0.39}, {"member": "fluorinated monoclinic HfO₂(-111), with 18.3 F per nm²", "note": "0.8 per nm²; S bonded to the surface's Hf at 2.91 Å, with 1 Hf–F bond of the slab opened; counted from a metastable form of the clean slab; in r²SCAN+rVV10 its class is unchecked against measurements; in RPA+rSE its class is unchecked against measurements", "RPA+rSE": -0.94, "RPA": -0.84, "r²SCAN+rVV10": -0.95, "rev-vdW-DF2": -0.77, "RPBE-D3": -0.64, "HSE06-D3": -1.03, "ωB97M-V": -0.93}], "agreement": {"margin": 0.05, "all methods": {"on_each_member's_sign": {"agree": 3, "disagree": 0}, "on_each_pair's_order": {"agree": 2, "disagree": 0, "too_close_to_tell": 1}}, "RPA against RPA+rSE": {"on_each_member's_sign": {"agree": 3, "disagree": 0}, "on_each_pair's_order": {"agree": 3, "disagree": 0}, "mean_difference": 0.0833, "mean_absolute_difference_as_percent_of_the_mean_size": 16.4, "mean_absolute_difference_in_changes_between_members_as_percent_of_their_mean_size": 5.7}, "r²SCAN+rVV10 against RPA+rSE": {"on_each_member's_sign": {"agree": 3, "disagree": 0}, "on_each_pair's_order": {"agree": 3, "disagree": 0}, "mean_difference": -0.03, "mean_absolute_difference_as_percent_of_the_mean_size": 5.9, "mean_absolute_difference_in_changes_between_members_as_percent_of_their_mean_size": 4.3}, "rev-vdW-DF2 against RPA+rSE": {"on_each_member's_sign": {"agree": 3, "disagree": 0}, "on_each_pair's_order": {"agree": 3, "disagree": 0}, "mean_difference": 0.06, "mean_absolute_difference_as_percent_of_the_mean_size": 13.2, "mean_absolute_difference_in_changes_between_members_as_percent_of_their_mean_size": 25.7}, "RPBE-D3 against RPA+rSE": {"on_each_member's_sign": {"agree": 3, "disagree": 0}, "on_each_pair's_order": {"agree": 2, "disagree": 0, "too_close_to_tell": 1}, "mean_difference": 0.0833, "mean_absolute_difference_as_percent_of_the_mean_size": 24.3, "mean_absolute_difference_in_changes_between_members_as_percent_of_their_mean_size": 51.4}, "HSE06-D3 against RPA+rSE": {"on_each_member's_sign": {"agree": 3, "disagree": 0}, "on_each_pair's_order": {"agree": 2, "disagree": 0, "too_close_to_tell": 1}, "mean_difference": -0.0867, "mean_absolute_difference_as_percent_of_the_mean_size": 17.1, "mean_absolute_difference_in_changes_between_members_as_percent_of_their_mean_size": 7.1}, "ωB97M-V against RPA+rSE": {"on_each_member's_sign": {"agree": 3, "disagree": 0}, "on_each_pair's_order": {"agree": 3, "disagree": 0}, "mean_difference": -0.0333, "mean_absolute_difference_as_percent_of_the_mean_size": 7.9, "mean_absolute_difference_in_changes_between_members_as_percent_of_their_mean_size": 10.0}}}]}